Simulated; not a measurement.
{"title": "B dissolved in Rh, between its sites and at its vacancies", "series": ["B in elemental metals, at vacancies", "B in elemental metals, between the sites", "Light impurities in Rh, at vacancies", "Light impurities in Rh, between the sites"], "method": "Plane-wave PAW DFT in VASP 6.6.1, in a neutral periodic cell of the ideal crystal, of fixed size, with no spin–orbit coupling. The supercells have no spin, though PBEsol tested the guest's main structures for a moment. The learned potentials PET-OMat-S 1.0 and PET-MAD-S 1.6 proposed structures and shaped the optimiser's steps, and give none of the values. r²SCAN relaxed them with quicker settings: a coarse 2×2×2 k-mesh, a smearing of 0.2 eV, a cutoff of 400 eV, and softer PAW datasets, some with fewer semicore shells. Those also gave the guest's force constants, by central differences with the host held still. Its final energies are single points at 500 eV, with the recommended or harder datasets, on a 5×5×5 mesh in the coarse mesh's density (Harris's energy), extrapolated from a smearing of 0.1 eV to none. For those each structure was given any symmetry that it had within 0.1 Å, and stretched to those datasets' lattice, which was relaxed at 800 eV. r²SCAN+rVV10, PBEsol and RPBE gave single points at those structures on the coarse mesh, stretched to each one's own lattice (for r²SCAN+rVV10 only to first order, by the pressure), and take r²SCAN's correction for the mesh and its force constants. Each relaxed its own gases and elements.", "search": "Each potential relaxed the guest from starts all over the crystal and within 2.8 Å of each vacancy, and shook the lowest forms. r²SCAN screened the unlike low ones by single points, and relaxed the likeliest. A lower form can be missed, and the guest meets no other defect or guest. Twenty random cases were searched again, harder and from another seed but with the same potentials. They gave no lower interstitial, and one trap that was 0.04 eV lower. ", "definitions": "A solution energy is that of putting one guest atom in the crystal, in the lowest form found, and is positive where that costs energy. It's static unless it has the zero-point energies, of the guest and the gas alone. At a vacancy the guest may take the empty site or lie beside it, and the removed atom joins the host. A binding energy is that gained when an interstitial guest meets a vacancy that is already there. A solubility is the guests per host atom in equilibrium with 1 bar of each named gas, for an ideal gas and guests that don't meet. Above about −2 it only says how far the guest's activity must fall for the solution to be dilute, and any compound that the guest forms with the host would cap it. Values at a temperature count the guest's own harmonic vibrations and its equivalent places, but not the host's vibrations, expansion, melting or changes of phase, which can be worth a decade or two. A relaxation volume is the defect's swelling of the crystal at a fixed shape: the rise in the cell's pressure times its volume, over the bulk modulus for an even scaling of the perfect crystal. A free crystal's can differ much where the crystal is anisotropic or its atoms shift under pressure, and a small one even in sign. The strain energy is roughly what the even swelling would release, and hasn't been taken off.", "known_errors": "The main method was set against measurements of B, C, N or O in metals, few of which are the metals of chips: 4 heats of solution were off by 35% on average (0.32 eV, at worst 0.76, and 1 too high), and their changes between hosts by 29%, with the right sign in 3 of the 3 large ones; 3 heats of solution under −2 eV were off by 3% on average (0.18 eV, at worst 0.25, and 2 too high), and their changes between hosts by 15%, with the right sign in 2 of the 2 large ones; 3 solubilities were off by 1.6 decades on average (at worst 1.6, and 1 too high). That missed our marks for the heats of solution. Any other quantity here is unchecked. In tests, a still finer mesh moved solution and binding energies by up to 0.07 eV (6%) in eight cases, harder datasets at 600 eV by up to 0.04 eV (1%) in six, and a self-consistent density moved five solution energies by up to 0.03 eV (1%). Seventeen metals' vacancies were within 3% of a second program's. The fine mesh's own correction can be 0.6 eV (20 to 60%), so the other methods, which borrow it, aren't wholly independent. The cell's size wasn't tested. Relaxation volumes come from the coarse mesh, and were up to 12% off for five interstitials, and probably about 20% for copper's vacancy, though one doubtful test gave 50%.", "host": {"name": "Rh", "structure": "face-centred cubic", "space_group": "Fm-3m (225)", "r²SCAN lattice constants, Å": [3.806, 3.806, 3.806], "r²SCAN bulk modulus, under a uniform stretch with no relaxation, GPa": 282, "supercell": "108 sites, about 11 Å or more from their images"}, "forms": {"as an interstitial": {"solution energy, eV": {"from α-rhombohedral B": {"static": {"r²SCAN": -0.21, "r²SCAN+rVV10": -0.16, "PBEsol": -0.13, "RPBE": -0.35}}, "from B₂H₆, leaving H₂": {"static": {"r²SCAN": -0.09, "r²SCAN+rVV10": -0.12, "PBEsol": -0.07, "RPBE": -0.21}, "with zero-point energies": {"r²SCAN": -0.41, "r²SCAN+rVV10": -0.45, "PBEsol": -0.39, "RPBE": -0.52}}}, "agreement": "r²SCAN, r²SCAN+rVV10, PBEsol and RPBE put the static solution energy from α-rhombohedral B from -0.35 to -0.13 eV, a spread of 105% of r²SCAN's value.", "log₁₀ of the solubility in this form": {"under B₂H₆ and H₂": {"100 °C": {"r²SCAN": 8.8, "r²SCAN+rVV10": 9.3, "PBEsol": 8.5, "RPBE": 10.3}, "400 °C": {"r²SCAN": 7.2, "r²SCAN+rVV10": 7.4, "PBEsol": 7.0, "RPBE": 8.0}, "800 °C": {"r²SCAN": 6.5, "r²SCAN+rVV10": 6.7, "PBEsol": 6.3, "RPBE": 7.0}}}, "r²SCAN's lowest form": {"form": "The guest lies 1.9 Å from the nearest site, which is one of Rh.", "guest's nearest atoms' distances, Å": {"Rh": [2.03, 2.03, 2.03, 2.03, 2.03, 2.03]}, "guest's Bader charge, e": 0.3, "guest's Bader volume, Å³": 5.2, "quanta of the guest's vibrations, meV": [78, 78, 78], "relaxation volume, Å³": 9.0, "strain energy of the fixed cell, eV": 0.05, "atoms around the guest (x y z from it, Å)": "Rh 0.00 0.00 -2.03; Rh 0.00 0.00 2.03; Rh -2.03 0.00 0.00; Rh 2.03 0.00 0.00; Rh 0.00 -2.03 0.00; Rh 0.00 2.03 0.00; Rh -1.92 -1.92 -1.92; Rh -1.92 1.92 -1.92; Rh 1.92 -1.92 -1.92; Rh 1.92 1.92 -1.92; Rh -1.92 -1.92 1.92; Rh -1.92 1.92 1.92; Rh 1.92 -1.92 1.92; Rh 1.92 1.92 1.92"}}, "at a vacancy": {"lone vacancy's formation energy, eV": {"r²SCAN": 1.81, "r²SCAN+rVV10": 2.0, "PBEsol": 2.13, "RPBE": 1.72}, "solution energy, with the making of the vacancy, eV": {"from α-rhombohedral B": {"static": {"r²SCAN": 1.0, "r²SCAN+rVV10": 1.13, "PBEsol": 1.23, "RPBE": 0.96}}, "from B₂H₆, leaving H₂": {"static": {"r²SCAN": 1.13, "r²SCAN+rVV10": 1.16, "PBEsol": 1.28, "RPBE": 1.1}, "with zero-point energies": {"r²SCAN": 0.77, "r²SCAN+rVV10": 0.81, "PBEsol": 0.93, "RPBE": 0.75}}}, "binding energy, eV": {"static": {"r²SCAN": 0.6, "r²SCAN+rVV10": 0.72, "PBEsol": 0.78, "RPBE": 0.42}, "with zero-point energies": {"r²SCAN": 0.63, "r²SCAN+rVV10": 0.75, "PBEsol": 0.81, "RPBE": 0.45}}, "agreement": "r²SCAN, r²SCAN+rVV10, PBEsol and RPBE put the static binding energy from 0.42 to 0.78 eV, a spread of 60% of r²SCAN's value.", "log₁₀ of the vacancies per host atom that would trap half of the guests": {"100 °C": {"r²SCAN": -9.5, "r²SCAN+rVV10": -11.1, "PBEsol": -12.0, "RPBE": -7.0}, "400 °C": {"r²SCAN": -5.8, "r²SCAN+rVV10": -6.7, "PBEsol": -7.2, "RPBE": -4.4}, "800 °C": {"r²SCAN": -4.1, "r²SCAN+rVV10": -4.7, "PBEsol": -5.0, "RPBE": -3.3}}, "log₁₀ of the solubility in this form, with vacancies in equilibrium": {"under B₂H₆ and H₂": {"100 °C": {"r²SCAN": -6.1, "r²SCAN+rVV10": -6.6, "PBEsol": -8.3, "RPBE": -5.9}, "400 °C": {"r²SCAN": -0.6, "r²SCAN+rVV10": -0.9, "PBEsol": -1.8, "RPBE": -0.5}, "800 °C": {"r²SCAN": 2.1, "r²SCAN+rVV10": 1.9, "PBEsol": 1.3, "RPBE": 2.1}}}, "in r²SCAN": {"form": "The guest lies 1.19 Å from the nearest site, which is one of Rh. Site with no atom of its own within 0.7 Å: Rh (1.2 Å from the guest).", "guest's nearest atoms' distances, Å": {"Rh": [2.05, 2.05, 2.05, 2.05, 2.61]}, "guest's Bader charge, e": 0.31, "guest's Bader volume, Å³": 7.8, "quanta of the guest's vibrations, meV": [33, 68, 68], "relaxation volume, Å³": -0.3, "strain energy of the fixed cell, eV": 0.0, "atoms around the guest (x y z from it, Å)": "Rh -1.94 0.67 0.00; Rh 1.94 0.67 0.00; Rh 0.00 0.67 -1.94; Rh 0.00 0.67 1.94; Rh 0.00 2.61 0.00; Rh -1.89 -1.22 -1.89; Rh 1.89 -1.22 -1.89; Rh -1.89 -1.22 1.89; Rh 1.89 -1.22 1.89"}}}, "run_times": ["a perfect crystal, relaxed in r²SCAN in VASP, 4 runs (1 to 12 atoms): 52 to 417 s each on 32 vCPUs (AMD EPYC, Intel Xeon).", "a perfect crystal, relaxed in PBEsol in VASP, 3 runs (1 to 12 atoms): 45 to 209 s each on 32 vCPUs (AMD EPYC, Intel Xeon).", "a perfect crystal, relaxed in RPBE in VASP, 3 runs (1 to 12 atoms): 49 to 324 s each on 32 vCPUs (AMD EPYC).", "a perfect crystal, relaxed in r²SCAN+rVV10 in VASP, 3 runs (1 to 12 atoms): 92 to 400 s each on 32 vCPUs (AMD EPYC, Intel Xeon).", "a reference gas, relaxed in r²SCAN in VASP, with its vibrations, 2 runs (2 to 8 atoms): 197 to 926 s each on 16 vCPUs (AMD EPYC).", "a reference gas, relaxed in PBEsol in VASP, with its vibrations, 2 runs (2 to 8 atoms): 195 to 347 s each on 16 vCPUs (AMD EPYC).", "a reference gas, relaxed in RPBE in VASP, with its vibrations, 2 runs (2 to 8 atoms): 90 to 338 s each on 16 vCPUs (AMD EPYC).", "a reference gas, relaxed in r²SCAN+rVV10 in VASP, with its vibrations, 2 runs (2 to 8 atoms): 550 to 2,376 s each on 16 vCPUs (AMD EPYC).", "single points in r²SCAN and r²SCAN+rVV10 in VASP, with Bader charges by critic2, and r²SCAN's levels on the fine mesh, 5 runs (107 to 109 atoms): 3,146 to 6,207 s each on 32 vCPUs (AMD EPYC, Intel Xeon).", "a PBEsol single point in VASP, on the coarse mesh, 5 runs (107 to 109 atoms): 798 to 1,451 s each on 16 vCPUs (AMD EPYC, Intel Xeon).", "a RPBE single point in VASP, on the coarse mesh, 5 runs (107 to 109 atoms): 901 to 1,843 s each on 16 vCPUs (AMD EPYC, Intel Xeon).", "a search for forms and paths with the learned potential PET-OMat-S 1.0, which only proposes structures (109 atoms): 419 s on 8 vCPUs (AMD EPYC).", "a search for forms and paths with the learned potential PET-MAD-S 1.6, which only proposes structures (109 atoms): 545 s on 8 vCPUs (Intel Xeon).", "the choice of the next runs, with any further paths from the learned potential PET-OMat-S 1.0, 4 runs: 1 to 3 s each on 4 vCPUs (AMD EPYC).", "a r²SCAN single point in VASP, to screen a proposed structure, 6 runs (108 to 109 atoms): 644 to 1,547 s each on 16 vCPUs (AMD EPYC).", "a r²SCAN relaxation in VASP, with the guest's force constants, 2 runs (108 to 109 atoms): 1,852 to 1,950 s each on 32 vCPUs (AMD EPYC).", "a r²SCAN search for a saddle in VASP, with the guest's force constants and a descent to its ends (109 atoms): 6,199 s on 32 vCPUs (AMD EPYC).", "PBEsol single points in VASP, with and without spin, 3 runs (108 to 109 atoms): 1,689 to 3,106 s each on 16 vCPUs (AMD EPYC, Intel Xeon).", "a search for single sites' forms with the learned potential PET-MAD-S 1.6, which only proposes structures (107 atoms): 250 s on 4 vCPUs (AMD EPYC).", "a search for single sites' forms with the learned potential PET-OMat-S 1.0, which only proposes structures (107 atoms): 107 s on 4 vCPUs (AMD EPYC).", "a r²SCAN relaxation in VASP (107 atoms): 1,115 s on 32 vCPUs (Intel Xeon).", "a search for the guest's forms at a vacancy with the learned potential PET-OMat-S 1.0, which only proposes structures (108 atoms): 176 s on 8 vCPUs (AMD EPYC).", "a search for the guest's forms at a vacancy with the learned potential PET-MAD-S 1.6, which only proposes structures (108 atoms): 406 s on 8 vCPUs (AMD EPYC)."]}